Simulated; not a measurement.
{"series": "Adsorption of the compounds MF6 on bare bixbyite Y₂O₃(111)", "what_changes": "the central atom M", "about": "These values are gathered from the members' own records, and the series may have further members that aren't given here. A pair of members is compared in the methods that have both. The methods disagree on it if two put it in opposite orders, each by more than any stated margin, and it's otherwise too close to tell if one is within that margin. Signs are counted likewise. A percentage is null where the mean size is within the margin. Agreement between methods doesn't show that they're right.", "quantities": [{"quantity": "adsorption energy, in eV", "methods_and_checks": ["Plane-wave PAW DFT, with one adsorbate in a periodic slab's cell. A learned potential proposed the poses, r²SCAN+rVV10 relaxed the best, and the other functionals took its lowest structure, which they relaxed again on metals and left as it was elsewhere, so another form may be lower in them. Each value is for the lowest structure found in which the adsorbate stays whole, counted from the clean slab and the free adsorbate, and is negative for binding. A member that reacted in every start, or in effect in its lowest structure, is missing. Reactions weren't searched for and no barrier was calculated, so a member with no remark on a lower product may be only metastable too. Members can also differ in their cell, as each one's coverage shows, and unlike surfaces in their slab's thickness and in how fully they're ended."], "members": [{"member": "SF6", "note": "0.5 per nm²; F bonded to the surface's Y at 2.78 Å; the search also met a lower product of a reaction, at -1.75 eV in r²SCAN+rVV10; its class is unchecked against measurements", "r²SCAN+rVV10": -0.49, "rev-vdW-DF2": -0.35, "RPBE-D3": -0.28, "HSE06-D3": -0.45, "ωB97M-V": -0.46}, {"member": "MoF6", "note": "0.5 per nm²; Mo bonded to the surface's O at 1.81 Å; the search also met a lower product of a reaction, at -3.77 eV in r²SCAN+rVV10; its class is unchecked against measurements", "r²SCAN+rVV10": -3.32, "rev-vdW-DF2": -2.84, "RPBE-D3": -2.64, "HSE06-D3": -3.3, "ωB97M-V": -3.33}, {"member": "WF6", "note": "0.5 per nm²; W bonded to the surface's O at 1.84 Å; its class is unchecked against measurements", "r²SCAN+rVV10": -3.22, "rev-vdW-DF2": -2.74, "RPBE-D3": -2.38, "HSE06-D3": -3.25, "ωB97M-V": -3.26}], "agreement": {"margin": 0.05, "all methods": {"on_each_member's_sign": {"agree": 3, "disagree": 0}, "on_each_pair's_order": {"agree": 2, "disagree": 0, "too_close_to_tell": 1}}, "rev-vdW-DF2 against r²SCAN+rVV10": {"on_each_member's_sign": {"agree": 3, "disagree": 0}, "on_each_pair's_order": {"agree": 3, "disagree": 0}, "mean_difference": 0.367, "mean_absolute_difference_as_percent_of_the_mean_size": 15.6, "mean_absolute_difference_in_changes_between_members_as_percent_of_their_mean_size": 12.0}, "RPBE-D3 against r²SCAN+rVV10": {"on_each_member's_sign": {"agree": 3, "disagree": 0}, "on_each_pair's_order": {"agree": 3, "disagree": 0}, "mean_difference": 0.577, "mean_absolute_difference_as_percent_of_the_mean_size": 24.6, "mean_absolute_difference_in_changes_between_members_as_percent_of_their_mean_size": 22.3}, "HSE06-D3 against r²SCAN+rVV10": {"on_each_member's_sign": {"agree": 3, "disagree": 0}, "on_each_pair's_order": {"agree": 2, "disagree": 0, "too_close_to_tell": 1}, "mean_difference": 0.01, "mean_absolute_difference_as_percent_of_the_mean_size": 1.3, "mean_absolute_difference_in_changes_between_members_as_percent_of_their_mean_size": 2.5}, "ωB97M-V against r²SCAN+rVV10": {"on_each_member's_sign": {"agree": 3, "disagree": 0}, "on_each_pair's_order": {"agree": 3, "disagree": 0}, "mean_difference": -0.00667, "mean_absolute_difference_as_percent_of_the_mean_size": 1.1, "mean_absolute_difference_in_changes_between_members_as_percent_of_their_mean_size": 2.5}}}]}